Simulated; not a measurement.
{"material": "P-6m2 WN(10-10) on P-4m2 AlInAs₂(112) [zincblende (110)]", "family": "metals on semiconductors and insulators", "design": {"substrate": "AlInAs2", "film": "WN", "fit": 1}, "method": "One abrupt interface between two stoichiometric slabs in vacuum, at 0 K, with the film strained to the substrate. Indices are on the axes of each space group's standard setting. Each crystal was relaxed beforehand in r²SCAN+rVV10 in VASP. The learned potential PET-MAD ranked its faces and endings, and with D3 chose the arrangement, and but for magnetic metals and some other magnets set the film's thinning and inner displacements and each slab's far face, which DFT holds as they are. r²SCAN+rVV10 in our DFT code (PAW, 480 eV, dipole correction) relaxed up to 6 Å on each side of the interface, and the same atoms of each slab alone, for up to three pairs of endings. The values are those of the pair with the highest work of separation less the cost of its two cuts, which is the potential's less what the bare slabs gain in DFT. Band edges are those of the unstrained bulk crystals in HSE06, plus any spin–orbit shift from r²SCAN in VASP, lined up by the atoms' potentials in each slab's middle, and followed to the interface along any field there.", "check_against_measurements": {"summary": "The barriers were compared with published measurements on 249 pairs, whatever face was measured and with a pair's two barriers related by its measured gap, and were 0.45 eV off for electrons and 0.53 for holes (root mean square), with the largest misses on wide gaps. Their differences between two substrates under one metal beat predicting none, though for electrons only narrowly without the gaps of over 5 eV, but those between two metals on one substrate didn't: they were 0.44 eV off against 0.38, though 70% of those measured at 0.2 eV or more had the right sign. The works were compared with those of 62 pairs, mostly from liquid drops on ceramics or glass and then raised by 28% (the median by which the solid metals' calculated surface energies exceed their liquids' measured surface tensions), and were 0.76 J/m² too high on average, most of all on nitrides, SiC and diamond, and their differences were worse than predicting none (1.04 against 0.54 J/m²). The dipole is unchecked. Where two metals' barriers were calculated to differ by 0.65 eV or more, the measured difference was typically a third of that, so a ranking of metals is the calculation's, and may not hold in real contacts. The 25 electron barriers that were calculated at 0.6 eV or less, with 1.5 eV or more for holes, were 0.5 eV too low on average. About a fifth of the library was added after this comparison: most of its magnets, ordered alloys and semimetals, every crystal of over 24 atoms, and those with Pr, Nd or a noble gas. Eleven electron barriers with those metals, seven of them Cr's, were then 0.77 eV off, or 0.43 without Cr on BN, which was 2.2 eV too low. Three more were stopped unfinished.", "properties": {"electron barrier": {"bar": "missed, with an error in a change of substrate of 0.63 eV, against a bar of 0.40 and 1.31 for predicting no change", "least_change_taken_as_resolved": "0.65 eV"}, "hole barrier": {"bar": "missed, with an error in a change of substrate of 0.80 eV, against a bar of 0.40 and 1.71 for predicting no change", "least_change_taken_as_resolved": "0.8 eV"}}, "failed": {"a barrier's change between two metals on one substrate": "an error of 0.44 eV, against a bar of 0.40 and 0.38 for predicting no change", "work of separation": "an error in a change of 1.04 J/m², against a bar of 0.45 and 0.54 for predicting no change"}}, "known_limit": "Against measurements of liquid metals on crystals with a gap, this method's works of separation did worse than predicting no change. They are those of ideal, clean faces, and can be many times the measured ones, above all on diamond, SiC and nitrides.", "warnings": ["AlInAs₂ is a small ordered cell, which stands for a crystal whose mixed atoms are usually disordered. Its gap and band edges may differ from a random one's by a few tenths of an eV.", "Nothing tests how far the two crystals would react in time, or whether this interface could be grown. Other faces, endings or oxygen contents can give very different values."], "substrate": {"formula": "AlInAs2", "space_group": "P-4m2", "lattice_lengths_A": [4.14, 4.14, 5.898], "face": "(112)", "cells_in_the_ending": 1, "outer_planes_before_relaxing": "AlInAs₂, AlInAs₂ at 2.2 Å", "on_the_relaxed_bare_face": "each element's outermost atom lies at a depth of 0.0 Å for As, 0.7 Å for In and 0.8 Å for Al", "hse06_gap_eV": 1.4, "r2scan_rvv10_gap_without_spin_orbit_coupling_eV": 1.22, "spin_orbit_coupling_included": true, "bare_ionisation_energy_eV": 5.35, "bare_electron_affinity_eV": 3.95}, "film": {"formula": "WN", "space_group": "P-6m2", "lattice_lengths_A": [2.845, 2.845, 2.888], "face": "(10-10)", "cells_in_the_ending": 1, "outer_planes_before_relaxing": "N, W at 0.8 Å, N at 2.5 Å", "on_the_relaxed_bare_face": "each element's outermost atom lies at a depth of 0.0 Å for N and 0.7 Å for W", "note": "The lattice lengths are the unstrained crystal's, and the bare levels the strained film's.", "bare_work_function_eV": 5.18}, "fit": "6 cells of WN(10-10) on 1 of AlInAs₂(112), with [0001] along [1-10], in 48.7 Å² and 104 atoms; the film is strained by +1.4% and −2.6% in the plane and +0.6% along its normal", "values": {"electron_barrier_eV": 0.65, "hole_barrier_eV": 0.75, "work_of_separation_J_per_m2": 0.68, "shortest_distance_across_A": 1.95, "interface_dipole_eV": 0.58}, "standard_errors": {}, "definitions": {"electron_barrier_eV": "The substrate's conduction edge less the Fermi level.", "hole_barrier_eV": "The Fermi level less the substrate's valence edge.", "work_of_separation_J_per_m2": "The energy to part the interface into two relaxed slabs, with the film still strained.", "shortest_distance_across_A": "The shortest distance between an atom of the substrate and one of the film.", "interface_dipole_eV": "How far joining raises the film's levels against the substrate's, from where a common vacuum level puts them."}, "search": ["the learned potential PET-MAD, with D3's dispersion, relaxed 32 placings, and has a work of separation of 0.45 J/m² for this one", "AlInAs₂ ends, before relaxing and in one cell of its face, in AlInAs₂, AlInAs₂ at 2.2 Å", "WN ends, before relaxing and in one cell of its face, in N, W at 0.8 Å, N at 2.5 Å", "AlInAs₂'s indices are on its ordered cell's axes, and its (112) is the (110) face of its parent zincblende"], "other_endings": [], "bonding": "shortest distance across 1.95 Å (N–Al, the film's atom first); contacts within 1.17 times their covalent radii and 0.7 Å of both atoms' shortest: N–Al 2.1 per nm² at 1.95 Å, N–In 2.1 per nm² at 2.46 Å, W–As 4.1 per nm² at 2.77–2.78 Å", "structure": {"cell_A": [[5.855, 0.0, 0.0], [0.0, 8.311, 0.0], [0.0, 0.0, 48.0]], "symbols": "As In Al As As In Al As As In Al As As In Al As As In Al As As In Al As As In Al As As In Al As As In Al As As In Al As As In Al As W N W N W N W N W N W N W N W N W N W N W N W N W N W N W N W N W N W N W N W N W N W N W N W N W N W N W N W N W N W N", "substrate_atoms": 44, "positions_from_the_learned_potential_A": [[4.31, 1.82, 7.2], [5.43, 4.05, 7.96], [5.42, 8.14, 8.0], [4.11, 6.2, 7.37], [1.46, 8.08, 9.52], [2.95, 1.93, 9.47], [2.93, 6.1, 9.53], [1.48, 4.1, 9.71], [4.37, 6.02, 11.56], [5.83, 8.2, 11.7], [5.84, 4.03, 11.69], [4.35, 2.05, 11.73], [1.46, 3.96, 13.66], [2.93, 6.12, 13.75], [2.93, 1.97, 13.75], [1.46, 8.29, 13.83], [4.39, 1.9, 15.73], [5.85, 4.06, 15.82], [0.0, 8.22, 15.82], [4.39, 6.23, 15.91], [1.46, 8.14, 17.81], [2.93, 2.0, 17.9], [2.93, 6.16, 17.9], [1.46, 4.17, 17.99], [4.39, 6.08, 19.89], [0.0, 8.25, 19.98], [5.85, 4.09, 19.98], [4.39, 2.11, 20.07], [1.46, 4.02, 21.97], [2.93, 6.19, 22.06], [2.93, 2.03, 22.06], [1.46, 0.04, 22.15], [4.39, 1.93, 24.03], [5.83, 4.1, 24.12], [0.02, 8.27, 24.13], [4.41, 6.29, 24.22], [1.49, 8.19, 26.14], [2.88, 2.07, 26.15], [2.9, 6.18, 26.15], [1.49, 4.23, 26.26], [4.32, 5.97, 28.07], [5.63, 8.21, 28.08], [0.04, 4.18, 28.2], [4.5, 2.25, 28.13], [4.33, 2.81, 40.8], [5.8, 4.2, 40.08], [4.34, 4.2, 38.42], [5.8, 5.58, 37.57], [4.33, 2.82, 35.94], [5.8, 4.2, 35.1], [4.33, 4.2, 33.42], [5.77, 5.57, 32.6], [4.34, 2.78, 30.84], [0.07, 4.2, 30.13], [1.41, 2.81, 40.8], [2.87, 4.2, 40.08], [1.42, 4.2, 38.42], [2.88, 5.58, 37.57], [1.41, 2.82, 35.94], [2.87, 4.2, 35.1], [1.4, 4.2, 33.45], [2.87, 5.58, 32.66], [1.45, 2.8, 31.03], [2.83, 4.19, 30.26], [4.33, 5.58, 40.8], [5.8, 6.97, 40.08], [4.34, 6.97, 38.42], [5.8, 0.04, 37.57], [4.33, 5.59, 35.94], [5.8, 6.97, 35.1], [4.34, 6.96, 33.45], [5.8, 0.04, 32.71], [4.33, 5.59, 30.84], [0.01, 7.02, 30.31], [1.41, 5.58, 40.8], [2.87, 6.97, 40.08], [1.42, 6.97, 38.42], [2.88, 0.04, 37.57], [1.41, 5.59, 35.94], [2.87, 6.97, 35.1], [1.41, 6.95, 33.48], [2.88, 0.04, 32.73], [1.45, 5.6, 31.02], [2.84, 7.0, 30.34], [4.33, 0.04, 40.8], [5.8, 1.43, 40.08], [4.34, 1.43, 38.42], [5.8, 2.81, 37.57], [4.33, 0.05, 35.94], [5.8, 1.43, 35.1], [4.34, 1.44, 33.45], [5.77, 2.83, 32.62], [4.35, 0.04, 31.08], [0.02, 1.38, 30.36], [1.41, 0.04, 40.8], [2.87, 1.43, 40.08], [1.42, 1.43, 38.42], [2.88, 2.81, 37.57], [1.41, 0.05, 35.94], [2.87, 1.43, 35.1], [1.4, 1.44, 33.48], [2.87, 2.82, 32.67], [1.43, 0.04, 31.09], [2.84, 1.39, 30.35]], "relaxed_positions_A": [[4.31, 1.82, 7.2], [5.43, 4.05, 7.96], [5.42, 8.14, 8.0], [4.11, 6.2, 7.37], [1.46, 8.08, 9.52], [2.95, 1.93, 9.47], [2.93, 6.1, 9.53], [1.48, 4.1, 9.71], [4.37, 6.02, 11.56], [5.83, 8.2, 11.7], [5.84, 4.03, 11.69], [4.35, 2.05, 11.73], [1.46, 3.96, 13.66], [2.93, 6.12, 13.75], [2.93, 1.97, 13.75], [1.46, 8.29, 13.83], [4.39, 1.9, 15.73], [5.85, 4.06, 15.82], [0.0, 8.22, 15.82], [4.39, 6.23, 15.91], [1.46, 8.14, 17.81], [2.93, 2.0, 17.9], [2.93, 6.16, 17.9], [1.46, 4.17, 17.99], [4.39, 6.08, 19.89], [0.0, 8.25, 19.98], [5.85, 4.09, 19.98], [4.39, 2.11, 20.07], [1.46, 4.02, 21.97], [2.93, 6.19, 22.06], [2.93, 2.03, 22.06], [1.46, 0.04, 22.15], [4.38, 1.92, 24.04], [5.82, 4.09, 24.12], [0.02, 8.27, 24.14], [4.42, 6.29, 24.2], [1.49, 8.18, 26.13], [2.89, 2.07, 26.18], [2.9, 6.17, 26.14], [1.49, 4.23, 26.24], [4.32, 5.95, 28.08], [5.66, 8.16, 28.14], [0.05, 4.17, 28.2], [4.54, 2.22, 28.16], [4.35, 2.82, 40.85], [5.82, 4.21, 40.12], [4.36, 4.21, 38.46], [5.82, 5.59, 37.61], [4.36, 2.82, 35.98], [5.82, 4.21, 35.15], [4.32, 4.21, 33.49], [5.7, 5.57, 32.61], [4.32, 2.79, 30.86], [0.06, 4.21, 30.16], [1.43, 2.82, 40.85], [2.89, 4.21, 40.12], [1.44, 4.21, 38.46], [2.9, 5.59, 37.61], [1.43, 2.82, 35.98], [2.89, 4.21, 35.15], [1.38, 4.21, 33.43], [2.91, 5.59, 32.71], [1.45, 2.81, 31.1], [2.83, 4.2, 30.31], [4.35, 5.59, 40.85], [5.82, 6.98, 40.12], [4.36, 6.98, 38.46], [5.82, 0.05, 37.61], [4.36, 5.59, 35.98], [5.82, 6.98, 35.15], [4.35, 7.0, 33.46], [5.89, 0.05, 32.75], [4.32, 5.6, 30.84], [0.04, 7.03, 30.31], [1.43, 5.59, 40.85], [2.89, 6.98, 40.12], [1.44, 6.98, 38.46], [2.9, 0.05, 37.61], [1.43, 5.59, 35.98], [2.89, 6.98, 35.15], [1.42, 6.92, 33.53], [2.81, 0.05, 32.78], [1.45, 5.61, 31.08], [2.83, 7.01, 30.37], [4.35, 0.05, 40.85], [5.82, 1.44, 40.12], [4.36, 1.44, 38.46], [5.82, 2.82, 37.61], [4.36, 0.05, 35.98], [5.82, 1.44, 35.15], [4.36, 1.42, 33.47], [5.71, 2.85, 32.63], [4.34, 0.04, 31.13], [0.06, 1.4, 30.39], [1.43, 0.05, 40.85], [2.89, 1.44, 40.12], [1.44, 1.44, 38.46], [2.9, 2.82, 37.61], [1.43, 0.05, 35.98], [2.89, 1.44, 35.15], [1.43, 1.49, 33.54], [2.92, 2.83, 32.71], [1.45, 0.06, 31.1], [2.82, 1.4, 30.39]], "largest_force_eV_per_A": 0.048}, "run_times": ["structure search with the learned potential PET-MAD and D3 (104 atoms): 194 s on 16 vCPUs (AMD EPYC).", "r²SCAN+rVV10 potentials and edges of a bulk crystal in our DFT code (4 atoms): 4 s on 16 vCPUs (AMD EPYC).", "HSE06 band edges of a bulk crystal in our DFT code (4 atoms): 7 s on 16 vCPUs (AMD EPYC).", "r²SCAN+rVV10 relaxation of a slab in our DFT code, 3 runs (44 to 104 atoms): 49 to 314 s each on 16 vCPUs (Intel Xeon).", "r²SCAN+rVV10 single point of a slab in our DFT code, 3 runs (44 to 104 atoms): 59 to 199 s each on 16 vCPUs (AMD EPYC, Intel Xeon)."]}